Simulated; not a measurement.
{"formula": "La2Mn3Si5", "space_group": "P-1", "property": "magnetic ground state among collinear orders", "method": {"name": "r²SCAN", "program": "dft", "known_error": "On metals of V to Ni other than oxides and halides in our tests, it told rightly whether a magnet has a net moment or is an antiferromagnet in 82 of 96, made strong magnets' net moments 14% too large on average, and gave moments to 13 of 22 that have no magnetic order. Its competing phases and elements may have used any of our builds. Put on one zero, their energies agreed within 0.13 meV per atom in nine of ten, but about one magnetic run in fifty ended in another state."}, "notes": ["The moments are spins alone, and a site's is that within a sphere whose radius is about 0.4 of its atom's shortest bond.", "A label such as La2 counts that element's sites, in the structure's order.", "Plain r²SCAN's moments in the antiferromagnetic metals that we tested were about right where the measured ones are large, but 1 to 2 μB too high where those are about 2 μB or less. Plain r²SCAN also gives moments, small or large, to many metals that have no magnetic order."], "caution": "Some of these results are doubtful; see the notes after them.", "values": {"magnetic_order": "antiferromagnetic", "kind_of_order_is_decided_in_this_method": false, "net_moment_μB_per_formula_unit": 0.0, "site_moments_μB": {"La2": [0.05, -0.05], "Mn2": [3.13, -3.13], "Mn3": [3.18, -3.18], "Mn1": [2.85, -2.85], "Si2": [0.05, -0.05], "Si3": [0.03, -0.03], "Si4": [0.08, -0.08], "Si1": [0.07, -0.07]}, "list_of_orders": [{"order": "parallel spins", "energy_meV_per_magnetic_atom": 0}, {"order": "spins opposed in none of the Mn–Mn pairs at 2.94 Å, none at 3.51 Å, none at 3.87 Å, all at 4.61 Å and none at 5.07 Å", "energy_meV_per_magnetic_atom": 2.5}, {"order": "spins opposed in all of the Mn–Mn pairs at 2.94 Å, none at 3.51 Å, none at 3.87 Å, half at 4.61 Å and none at 5.07 Å", "energy_meV_per_magnetic_atom": 11.0}, {"order": "spins opposed in none of the Mn–Mn pairs at 2.94 Å, none at 3.51 Å, all at 3.87 Å, half at 4.61 Å and none at 5.07 Å", "energy_meV_per_magnetic_atom": 11.5}, {"order": "the ground state's order (spins opposed in half of the Mn–Mn pairs at 2.94 Å, half at 3.51 Å, half at 3.87 Å, 1/4 at 4.61 Å and half at 5.07 Å)", "energy_meV_per_magnetic_atom": 15.8}]}, "structure": {"cell": {"a": 5.811, "b": 8.43, "c": 8.431, "alpha": 94.04, "beta": 109.83, "gamma": 109.75}, "sites": [["La", "2i", 0.2375, 0.3703, 0.1042], ["La", "2i", 0.261, 0.8897, 0.6377], ["Mn", "2i", 0.1004, 0.9486, 0.2407], ["Mn", "2i", 0.2439, 0.5017, 0.4995], ["Mn", "2i", 0.4078, 0.7782, 0.0459], ["Si", "2i", 0.1613, 0.5509, 0.7657], ["Si", "2i", 0.2239, 0.0037, 0.0012], ["Si", "2i", 0.2502, 0.7135, 0.2851], ["Si", "2i", 0.2518, 0.2824, 0.7165], ["Si", "2i", 0.3445, 0.2393, 0.4478]], "relaxed_in": "r²SCAN", "starting_structure": "a guess, made by putting other elements into a known structure and scaling its cell"}, "ground_state": {"method": "r²SCAN", "program": "dft", "energy_above_hull_meV_per_atom": 78}, "notes_on_the_results": {"notes": ["By their coarse meshes of k-points, the list's energies can be several meV off.", "The crystal's relaxation began in space group Ibam with 20 atoms in the primitive cell, and didn't keep that symmetry.", "Another structure of this formula, one built by analogy with a form of Tb₂Mn₃Si₅, in space group Pnnm, lies 17 meV per atom below the crystal.", "The magnetic order is undecided, since the lowest states are too close to rank with confidence. One of them has a net moment of 5.7 μB per formula unit, and the values are for another. Spins are parallel out to 2.83 Å, and opposed in all of the Mn2–Mn2 pairs at 2.98 Å and in all of the Mn1–Mn3 pairs at 3.37 Å.", "This is the lowest state found from 20 collinear starts. The list's distances and energies, per Mn, are from rougher runs with fewer k-points, on the structure relaxed from parallel spins. With the two compared states relaxed and with the full k-points, this state lies 15.9 meV per Mn below parallel spins. The list leaves out further states, from +27 up.", "This order ends lower than in the list, after a relaxation that strains the crystal by up to 1.3% and shifts atoms by up to 0.17 Å."]}}